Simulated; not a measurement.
{"film": "amorphous In–Ga–Zn oxide (In:Ga:Zn = 5:1:3)", "defect": "one F in place of an O", "method": "Plane-wave PAW DFT in our DFT code, at the one k-point (¼, ¼, ¼) and at the film's own fixed lattice. r²SCAN found the structures, with the middle of a smooth cutoff at 330 eV in the searches and then at 540 eV. HSE06, DD-PBE0 and HISS are single points at those structures, at 510 eV. DD-PBE0 has 1/ε∞ = 0.255 of exact exchange, by the film's calculated ε∞, and HISS is a double range-separated hybrid. An even number of electrons was relaxed without spin, and then tested for a lower magnetic state in r²SCAN, but not in the hybrids. \"HSE06, relaxed\" is no single point, but has each structure converged again in HSE06. At each charge DFT relaxed starting structures about the site. Where a first round of those gave a form of the wanted sort, with an even number of electrons, a learned potential proposed more. The lowest form of that sort was taken, which needn't be the lowest in the cell. Where hops were searched, it then settled, step by step, into any lower minimum that it reaches with its charge kept, either over less than 0.2 eV or, if that minimum is no hop away, by a way no higher than its lowest hop. The film wasn't annealed about it. At +1 it's the ion F⁻ at the chosen O's site, or within 2.5 Å of it. At −1, r²SCAN searched for a form that traps two further electrons on metals, of which one lies within 4.2 Å of that site or of the ion. Where there is none, or the level (+1/−1) lies over the conduction edge, it's a shallow donor as far as this search shows, and any such trap is at most metastable. Its starts had the ion at or beside its site, so that form and level are for an ion that has had no time to diffuse away. Parting into a neutral vacancy and a distant ion is often lower, and is estimated apart, where both were calculated. That adds the vacancy's formation energy to that of the added ion that is its cell's lowest in r²SCAN, with no interaction or barrier. Charge 0 wasn't searched, since all three traps of one electron that we tested gave it to the band in a larger cell. A hop moves the defect by over 1.5 Å, or changes which anions are bonded to each other. It keeps its charge all the way, and in r²SCAN has a barrier back of at least 0.15 eV. Ways on which the charge leaves for a band weren't aimed at, and don't count. A move of under 2.5 Å counts only if the ion both loses a metal and gains one. Changing places with an O was hardly searched. A hop may only cross the void that it's in, and leaving that can take several times as much, so the lowest doesn't show how mobile it is. Its hops were aimed at places between the film's atoms. Most leave its own site vacant, though an O may move in. Those by way of a second vacancy, which may be far lower, weren't searched. A hop's barrier is r²SCAN's highest saddle over the start, with no zero-point energy or correction for images. Where it has several, those within 0.1 eV of that one were tested too, and some lower ones, as where its prefactor is large. Its rate adds the waiting time over any of them that lengthens the wait by a quarter or more in some method. An untested one may still be the slowest. A rate is along that one way, and counts no time in any minimum but the start. A hop's end may fall further. A single hop may be undone, so these aren't the activation energies of diffusion. Rates are from harmonic transition-state theory with quantum modes and no thermal expansion, times Skodje and Truhlar's tunnelling factor for a parabolic barrier. A prefactor is one saddle's rate divided by exp(−barrier/kT), so it includes the zero-point energy, which the barrier leaves out. Every method's rate has r²SCAN's prefactor, in which any other mode within 15 cm⁻¹ of zero counts as 15. A hop is a site's lowest of its sort in r²SCAN, even where the defect would sooner ionise. A site has no value where none of that sort was converged, and may have none where its search suggests a lower one, so those that have one needn't be typical. Nor has it one in a method in which the hop is shallow, with a filled level at its start or a counted saddle over the conduction edge or within 0.3 eV of it. Of a site's hops that end with the same sort of bonds among anions, only the lowest counts, and none does where a lower way was left unjoined. Two sites that lead to one form and hop count once. Each quantity is over the sites that have it in all the methods shown, if there are at least four, and a method that lacks over a fifth of its sites isn't shown. Any groups are by the metals about the defect's anion at the start.", "film's_making": "The film is modelled by 6 cubic, periodic and stoichiometric cells of 168 atoms, with no surface and no hydrogen of their own. A learned potential cooled each from a melt, at 10 K/ps from 1,900 to 700 K, at no pressure. 2 more of this film's cells were dropped for beginning to crystallise. r²SCAN relaxed the cells to zero pressure, though a cube keeps a shear stress of about 1 GPa, and aged them: it put a vacancy (neutral, and +2) or a proton at each O, or a hydride beside each metal atom, relaxed, undid that and relaxed again, and kept any form that was over 0.04 eV lower with no O–O or metal–metal bond. A wider search can still find lower ones. A sputtered or ALD film isn't made so, and its structure may differ.", "known_errors": {"hops": "At 14 sites of seven such defects in two compositions, r²SCAN's search was repeated with about twice the starts and paths. Two, of F and Cl in an O's place, found lower starts and hadn't ended. Of the others' 14 lowest barriers, eight stayed within 0.05 eV, and six fell, by 3 to 23%, so a lower hop is often missed. Converged again in cells four times as large, in r²SCAN at the lower cutoff, 13 barriers moved by 0.06 eV (root mean square; 4% of their mean), and one of them by about 20%. Another, which moves 26 atoms, didn't converge there. At the same structures, 94 r²SCAN barriers, none of them O₂'s, differed in VASP by 0.05 eV (root mean square; 4% of their mean), and the oxide ion's by 9%. Against the RPA at the same structures, 131 barriers of F, Cl, N₂ and the oxide ion differed by 8% in r²SCAN, 4% in HSE06, 5% in DD-PBE0 and 14% in HISS (root mean squares, over their mean of 1.3 eV). These defects' prefactors weren't tested, and nor was the harmonic approximation."}, "lab_check": {"hops": "We know of no measured barrier or rate that is surely this defect's, so these values are unchecked."}, "density_g/cm³": 6.31, "sites": "12 in 6 cells, each an O that was chosen at random, apart from its cell's others", "sites_at_which_a_hop_was_found,_by_charge": {"+1": 12}, "the barrier of the lowest hop found at charge +1 (F moves to another place), in eV": {"sites": 10, "mean": {"r²SCAN": 1.37, "HSE06": 1.44, "DD-PBE0": 1.45, "HISS": 1.58, "HSE06, relaxed": 1.44}, "standard_deviation": {"r²SCAN": 0.53, "HSE06": 0.51, "DD-PBE0": 0.51, "HISS": 0.52, "HSE06, relaxed": 0.51}, "least": {"r²SCAN": 0.45, "HSE06": 0.6, "DD-PBE0": 0.6, "HISS": 0.7, "HSE06, relaxed": 0.6}, "most": {"r²SCAN": 2.31, "HSE06": 2.3, "DD-PBE0": 2.3, "HISS": 2.34, "HSE06, relaxed": 2.3}}, "log10 of the rate per second of the lowest hop found at charge +1 (F moves to another place), at 100 °C": {"sites": 10, "mean": {"r²SCAN": -5.1, "HSE06": -6.2, "DD-PBE0": -6.3, "HISS": -8.2, "HSE06, relaxed": -6.2}, "standard_deviation": {"r²SCAN": 7.5, "HSE06": 7.1, "DD-PBE0": 7.1, "HISS": 7.1, "HSE06, relaxed": 7.1}}, "log10 of the rate per second of the lowest hop found at charge +1 (F moves to another place), at 250 °C": {"sites": 10, "mean": {"r²SCAN": 0.1, "HSE06": -0.6, "DD-PBE0": -0.7, "HISS": -2.0, "HSE06, relaxed": -0.6}, "standard_deviation": {"r²SCAN": 5.4, "HSE06": 5.1, "DD-PBE0": 5.1, "HISS": 5.1, "HSE06, relaxed": 5.1}}, "log10 of the rate per second of the lowest hop found at charge +1 (F moves to another place), at 400 °C": {"sites": 10, "mean": {"r²SCAN": 3.0, "HSE06": 2.4, "DD-PBE0": 2.4, "HISS": 1.4, "HSE06, relaxed": 2.5}, "standard_deviation": {"r²SCAN": 4.3, "HSE06": 4.0, "DD-PBE0": 4.1, "HISS": 4.0, "HSE06, relaxed": 4.0}}}